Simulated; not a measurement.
{"series": "Adsorption of HfF4 on H-ended (100) faces", "what_changes": "the semiconductor", "about": "These values are gathered from the members' own records, and the series may have further members that aren't given here. A pair of members is compared in the methods that have both. The methods disagree on it if two put it in opposite orders, each by more than any stated margin, and it's otherwise too close to tell if one is within that margin. Signs are counted likewise. A percentage is null where the mean size is within the margin. Agreement between methods doesn't show that they're right.", "quantities": [{"quantity": "adsorption energy, in eV", "methods_and_checks": ["Plane-wave PAW DFT, with one adsorbate in a periodic slab's cell. A learned potential proposed the poses, r²SCAN+rVV10 relaxed the best, and the other functionals took its lowest structure, which they relaxed again on metals and left as it was elsewhere, so another form may be lower in them. Each value is for the lowest structure found in which the adsorbate stays whole, counted from the clean slab and the free adsorbate, and is negative for binding. A member that reacted in every start, or in effect in its lowest structure, is missing. Reactions weren't searched for and no barrier was calculated, so a member with no remark on a lower product may be only metastable too. Members can also differ in their cell, as each one's coverage shows, and unlike surfaces in their slab's thickness and in how fully they're ended."], "members": [{"member": "diamond(100)-(2×1), with one H on each dimer atom", "note": "1.0 per nm²; Hf partly bonded to the surface's H at 2.65 Å; its class is unchecked against measurements", "r²SCAN+rVV10": -0.36, "rev-vdW-DF2": -0.23, "RPBE-D3": -0.28, "HSE06-D3": -0.36, "ωB97M-V": -0.35}, {"member": "Si(100)-(2×1), with one H on each dimer atom", "note": "0.8 per nm²; Hf partly bonded to the surface's H at 2.45 Å; its class is unchecked against measurements", "r²SCAN+rVV10": -0.61, "rev-vdW-DF2": -0.45, "RPBE-D3": -0.38, "HSE06-D3": -0.64, "ωB97M-V": -0.61}, {"member": "Si₀.₅Ge₀.₅(100)-(2×1), with one H on each dimer atom", "note": "0.8 per nm²; Hf partly bonded to the surface's H at 2.44 Å; its class is unchecked against measurements", "r²SCAN+rVV10": -0.62, "rev-vdW-DF2": -0.45, "RPBE-D3": -0.41, "HSE06-D3": -0.64, "ωB97M-V": -0.61}], "agreement": {"margin": 0.05, "all methods": {"on_each_member's_sign": {"agree": 3, "disagree": 0}, "on_each_pair's_order": {"agree": 2, "disagree": 0, "too_close_to_tell": 1}}, "rev-vdW-DF2 against r²SCAN+rVV10": {"on_each_member's_sign": {"agree": 3, "disagree": 0}, "on_each_pair's_order": {"agree": 2, "disagree": 0, "too_close_to_tell": 1}, "mean_difference": 0.153, "mean_absolute_difference_as_percent_of_the_mean_size": 28.9, "mean_absolute_difference_in_changes_between_members_as_percent_of_their_mean_size": 15.4}, "RPBE-D3 against r²SCAN+rVV10": {"on_each_member's_sign": {"agree": 3, "disagree": 0}, "on_each_pair's_order": {"agree": 2, "disagree": 0, "too_close_to_tell": 1}, "mean_difference": 0.173, "mean_absolute_difference_as_percent_of_the_mean_size": 32.7, "mean_absolute_difference_in_changes_between_members_as_percent_of_their_mean_size": 57.7}, "HSE06-D3 against r²SCAN+rVV10": {"on_each_member's_sign": {"agree": 3, "disagree": 0}, "on_each_pair's_order": {"agree": 2, "disagree": 0, "too_close_to_tell": 1}, "mean_difference": -0.0167, "mean_absolute_difference_as_percent_of_the_mean_size": 3.1, "mean_absolute_difference_in_changes_between_members_as_percent_of_their_mean_size": 11.5}, "ωB97M-V against r²SCAN+rVV10": {"on_each_member's_sign": {"agree": 3, "disagree": 0}, "on_each_pair's_order": {"agree": 2, "disagree": 0, "too_close_to_tell": 1}, "mean_difference": 0.00667, "mean_absolute_difference_as_percent_of_the_mean_size": 1.3, "mean_absolute_difference_in_changes_between_members_as_percent_of_their_mean_size": 3.8}}}]}